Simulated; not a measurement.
{"formula": "YHfIr", "space_group": "Pnma", "property": "orbital make-up of the electronic states", "method": {"name": "r²SCAN, with Löwdin's projections of the states", "program": "our DFT code", "known_error": "In our tests on 61 crystals, our DFT code and VASP agreed within 0.05 eV on a centre and 1 point on a share nine times in ten, but another choice of orbitals often changes a share by 10 to 60% of itself, and typically moves a centre by 0.1 eV, or by 0.3 for an early metal's d and 0.7 for a metal's p."}, "notes": ["Our DFT code projects the states on free atoms' orbitals, made orthogonal by Löwdin's method, and our own script averages over energy, so counts and shares are approximate.", "A shell's centre is the mean energy of the middle 80% of its filled states, over all its element's atoms, and its marks are the means around their 10% and 90% points. Its count includes its share of the bonds, so a formally empty shell has one too.", "Energies are from the Fermi level, and states are counted down to −12 eV, or −17 for Y 4d and Hf 5d. A shell may have gaps between its marks, so its centre is a mean and needn't be a level. Weight in a distant band can pull a mark far out, and the centre too.", "Densities of states are of both spins, and are converged to about 5%, except beside narrow peaks and in dips. Those at the Fermi level are averaged over about 0.1 eV, so beside a steep edge they take in its tail.", "The rest of the states lies in shells that aren't named, such as most elements' outer s, or in no orbital, as between the atoms. Most metals' empty p shells aren't projected on, so their neighbours' counts and shares take in part of that weight.", "The d shell of Y is wide enough to take in part of the neighbours' states, so its weight in the filled states and at the Fermi level can be too high.", "These states are calculated without spin–orbit coupling, which would split Hf 5d and Ir 5d."], "values": {"filled_shells": {"Y 4d": {"electrons_per_atom": 2.0, "centre_eV": -2.17, "lower_mark_eV": -4.3, "upper_mark_eV": -0.3}, "Hf 5d": {"electrons_per_atom": 3.0, "centre_eV": -2.29, "lower_mark_eV": -4.1, "upper_mark_eV": -0.3}, "Ir 5d": {"electrons_per_atom": 8.0, "centre_eV": -3.03, "lower_mark_eV": -3.8, "upper_mark_eV": -2.1}}, "states_at_the_fermi_level_per_eV_per_atom": 0.79, "mean_states_per_eV_per_atom_in_ranges_from_the_fermi_level": {"−1.5 to 0 eV": 0.64, "−0.3 to 0 eV": 0.84, "0 to 0.3 eV": 0.75, "0 to 1.5 eV": 0.71}, "shares_at_the_fermi_level_percent": {"Hf 5d": 38, "Y 4d": 31, "Ir 5d": 8, "the rest": 23}, "states_at_the_fermi_level_per_eV_per_atom_of_its_element": {"Y 4d": 0.74, "Hf 5d": 0.9, "Ir 5d": 0.2}}, "structure": {"cell": {"a": 7.022, "b": 4.546, "c": 8.286}, "sites": [["Y", "4c", 0.0139, 0.25, 0.1779], ["Hf", "4c", 0.141, 0.25, 0.5731], ["Ir", "4c", 0.2702, 0.25, 0.9082]], "relaxed_in": "r²SCAN", "starting_structure": "a guess, made by putting other elements into another crystal's structure, and relaxing or resizing it with learned potentials"}, "ground_state": {"method": "r²SCAN", "program": "our DFT code", "energy_above_hull_meV_per_atom": 0, "magnetic_order": "none"}, "notes_on_the_results": {"notes": ["Within 1.5 eV of the Fermi level the density of states, per eV and atom and averaged over about 0.1 eV, is highest (1.02) at −0.40 eV. It stays above half of that from −0.72 to +0.83 eV. Within 1.5 eV of the Fermi level it is lowest (0.31) at −0.85 eV."]}, "run_times": {"this_property": ["Our DFT code, r²SCAN single point with density of states (12 atoms, 200 k-points, 1,200-point k-mesh for the density of states): 56 s on 16 vCPUs (AMD EPYC)."]}}